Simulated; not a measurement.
{"material": "Pnma Ba₃GeO(010) on I4₁/a CaWO₄(001)", "family": "junctions of semiconductors and insulators", "design": {"substrate": "CaWO4", "film": "Ba3GeO", "fit": 1}, "method": "One abrupt interface between two stoichiometric slabs in vacuum, at 0 K, with the film strained to the substrate. Indices are on the axes of each space group's standard setting. Each crystal was relaxed beforehand in r²SCAN+rVV10 in VASP. The learned potential PET-MAD ranked its faces and endings, and with D3 chose the arrangement, and but for magnetic metals and some other magnets set the film's thinning and inner displacements and each slab's far face, which DFT holds as they are. r²SCAN+rVV10 in our DFT code (PAW, 480 eV, dipole correction) relaxed up to 6 Å on each side of the interface, and the same atoms of each slab alone, for up to three pairs of endings. The values are those of the pair with the highest work of separation less the cost of its two cuts, which is the potential's less what the bare slabs gain in DFT. Band edges are those of the unstrained bulk crystals in HSE06, plus any spin–orbit shift from r²SCAN in VASP, lined up by the atoms' potentials in each slab's middle, and followed to the interface along any field there.", "check_against_measurements": {"summary": "The valence offsets were compared with published measurements on 103 pairs, whatever face was measured, and the conduction offsets on 40, many of them derived from measured gaps. They were 0.91 and 0.93 eV off (root mean square). Half of the valence offsets were within 0.38 eV, but 19 missed by over 1 eV, and the worst by 3.9 eV. Sorted afterwards, those with a face that is said to be made neutral by a partly filled plane, or with a warning of a field, did no better than predicting no change, and those with a gap of over 6 eV were about 1.2 eV off. The work and the dipole are unchecked. About a fifth of the library was added after this comparison: most of its magnets, ordered alloys and semimetals, every crystal of over 24 atoms, and those with Pr, Nd or a noble gas.", "properties": {"valence offset": {"bar": "missed, with a mean error in a change of 0.92 eV, against a bar of 0.35 and 1.76 for predicting no change", "least_change_taken_as_resolved": "0.95 eV"}, "conduction offset": {"bar": "missed, with a mean error in a change of 0.70 eV, against a bar of 0.35 and 1.42 for predicting no change", "least_change_taken_as_resolved": "0.95 eV"}}}, "known_limit": "Our DFT code often warns that a k-mesh, which is shifted off Γ, lacks the crystal's symmetry. For 107 bulk crystals with that warning, the HSE06 gaps were within 0.1 eV of VASP's. Its effect on the slabs is untested.", "warnings": ["Nothing tests how far the two crystals would react in time, or whether this interface could be grown. Other faces, endings or oxygen contents can give very different values."], "caution": "Some of these results are doubtful; see the notes after them.", "substrate": {"formula": "CaWO4", "space_group": "I4_1/a", "lattice_lengths_A": [5.222, 5.222, 11.258], "face": "(001)", "cells_in_the_ending": 1, "outer_planes_before_relaxing": "O₂, CaW at 1.0 Å, O₂ at 2.0 Å, O₂ at 2.8 Å", "on_the_relaxed_bare_face": "each element's outermost atom lies at a depth of 0.0 Å for O, 1.0 Å for W and 1.0 Å for Ca", "hse06_gap_eV": 5.58, "r2scan_rvv10_gap_without_spin_orbit_coupling_eV": 4.54, "spin_orbit_coupling_included": true, "bare_ionisation_energy_eV": 8.59, "bare_electron_affinity_eV": 3.01}, "film": {"formula": "Ba3GeO", "space_group": "Pnma", "lattice_lengths_A": [7.586, 10.701, 7.507], "face": "(010)", "cells_in_the_ending": 1, "outer_planes_before_relaxing": "O, Ba₂ at 0.4 Å, Ba₂Ge₂ at 2.7 Å (the cut goes through a plane of O₂, and leaves it partly filled, with O)", "on_the_relaxed_bare_face": "each element's outermost atom lies at a depth of 0.0 Å for O, 0.1 Å for Ba and 2.4 Å for Ge", "note": "The lattice lengths are the unstrained crystal's, and the bare levels the strained film's.", "hse06_gap_eV": 0.58, "r2scan_rvv10_gap_without_spin_orbit_coupling_eV": 0.47, "spin_orbit_coupling_included": true, "bare_ionisation_energy_eV": 1.91, "bare_electron_affinity_eV": 1.33}, "fit": "1 cell of Ba₃GeO(010) on 2 of CaWO₄(001), with [100] along [110], in 54.5 Å² and 134 atoms; the film is strained by −1.6% and −2.6% in the plane and +1.8% along its normal", "values": {"valence_offset_eV": 5.07, "conduction_offset_eV": 0.07, "work_of_separation_J_per_m2": 0.74, "shortest_distance_across_A": 2.28, "interface_dipole_eV": -1.6, "alignment": "between types I and II, as the two conduction edges are nearly level"}, "standard_errors": {"valence_offset_eV": 0.2, "conduction_offset_eV": 0.2, "interface_dipole_eV": 0.2}, "definitions": {"valence_offset_eV": "The film's valence edge less the substrate's.", "conduction_offset_eV": "The film's conduction edge less the substrate's.", "work_of_separation_J_per_m2": "The energy to part the interface into two relaxed slabs, with the film still strained.", "shortest_distance_across_A": "The shortest distance between an atom of the substrate and one of the film.", "interface_dipole_eV": "How far joining raises the film's levels against the substrate's, from where a common vacuum level puts them.", "standard_errors": "Rough allowances for tied endings, a field in a slab, charge in r²SCAN's bands or a semimetal's gap on the k-mesh. They aren't statistical, and leave out the method's own error."}, "search": ["the learned potential PET-MAD, with D3's dispersion, relaxed 32 placings, and has a work of separation of 0.92 J/m² for this one", "CaWO₄ ends, before relaxing and in one cell of its face, in O₂, CaW at 1.0 Å, O₂ at 2.0 Å, O₂ at 2.8 Å", "Ba₃GeO ends, before relaxing and in one cell of its face, in O, Ba₂ at 0.4 Å, Ba₂Ge₂ at 2.7 Å (the cut goes through a plane of O₂, and leaves it partly filled, with O)"], "other_endings": [], "bonding": "shortest distance across 2.28 Å (O–Ca, the film's atom first); contacts within 1.17 times their covalent radii and 0.7 Å of both atoms' shortest: O–Ca 1.8 per nm² at 2.28 Å, Ba–O 7.3 per nm² at 2.72–2.92 Å", "structure": {"cell_A": [[5.222, 5.222, 0.0], [-5.222, 5.222, 0.0], [0.0, 0.0, 60.48]], "symbols": "O O Ca W O O O O Ca W O O O O Ca W O O O O Ca W O O O O Ca W O O O O Ca W O O O O Ca W O O O O Ca W O O O O Ca W O O O O Ca W O O O O Ca W O O O O Ca W O O O O Ca W O O O O Ca W O O O Ba Ba Ba Ba Ge Ge Ba Ba O O Ba Ba Ba Ba Ge Ge Ba Ba O O Ba Ba Ba Ba Ge Ge Ba Ba O O Ba Ba Ba Ba Ge Ge Ba Ba O O Ba Ba Ba Ba Ge Ge Ba Ba O", "substrate_atoms": 84, "positions_from_the_learned_potential_A": [[0.89, 4.07, 6.57], [-0.89, 6.39, 6.57], [2.61, 2.61, 7.58], [5.22, 5.23, 7.56], [3.93, 4.31, 8.46], [-3.93, 6.13, 8.46], [1.25, 3.47, 9.37], [-1.25, 6.97, 9.37], [-2.61, 5.22, 10.31], [-0.0, 2.61, 10.32], [-0.82, 9.08, 11.3], [0.82, 1.36, 11.3], [-1.79, 6.57, 12.18], [1.79, 3.87, 12.18], [0.0, 0.0, 13.16], [2.61, 2.61, 13.16], [1.35, 1.79, 14.14], [-1.35, 8.65, 14.14], [-1.35, 6.04, 15.0], [1.35, 4.4, 15.0], [0.0, 2.61, 15.98], [-2.61, 5.22, 15.98], [-3.43, 6.48, 16.95], [3.43, 3.96, 16.95], [0.82, 3.96, 17.81], [-0.82, 6.48, 17.81], [2.61, 2.61, 18.79], [0.0, 0.0, 18.79], [3.96, 4.4, 19.77], [-3.96, 6.04, 19.77], [1.27, 3.44, 20.72], [-1.25, 7.0, 20.69], [-2.59, 5.24, 21.56], [-0.01, 2.61, 21.63], [-0.89, 9.07, 22.59], [0.85, 1.4, 22.64], [-1.71, 6.53, 23.55], [1.69, 3.85, 23.69], [5.17, 5.21, 24.23], [-2.63, 7.75, 24.48], [1.53, 1.53, 25.52], [-1.41, 8.65, 25.45], [0.89, 9.29, 6.57], [-0.89, 1.17, 6.57], [2.61, 7.83, 7.58], [-0.0, 5.23, 7.56], [-1.29, 4.31, 8.46], [1.29, 6.13, 8.46], [1.25, 8.69, 9.37], [-1.25, 1.75, 9.37], [2.61, 5.22, 10.31], [-0.0, 7.83, 10.32], [-0.82, 3.86, 11.3], [0.82, 6.58, 11.3], [3.43, 6.57, 12.18], [-3.43, 3.87, 12.18], [0.0, 5.22, 13.16], [2.61, 7.83, 13.16], [1.35, 7.01, 14.14], [-1.35, 3.43, 14.14], [3.87, 6.04, 15.0], [-3.87, 4.4, 15.0], [-0.0, 7.83, 15.98], [2.61, 5.22, 15.98], [1.79, 6.48, 16.95], [-1.79, 3.96, 16.95], [0.82, 9.18, 17.81], [-0.82, 1.26, 17.81], [2.61, 7.83, 18.79], [0.0, 5.22, 18.79], [-1.26, 4.4, 19.77], [1.26, 6.04, 19.77], [1.27, 8.65, 20.68], [-1.27, 1.78, 20.69], [2.59, 5.22, 21.57], [0.0, 7.84, 21.63], [-0.88, 3.81, 22.64], [0.88, 6.65, 22.66], [3.42, 6.45, 23.52], [-3.48, 4.02, 23.45], [0.06, 5.27, 24.61], [-2.61, 2.66, 24.26], [1.41, 7.25, 25.39], [-1.42, 3.45, 25.32], [-0.15, 5.41, 53.91], [-0.05, 7.7, 53.72], [-2.33, 4.79, 53.83], [-0.22, 0.52, 51.51], [0.79, 4.71, 51.71], [-2.44, 7.4, 51.55], [2.52, 7.77, 51.46], [-2.41, 4.86, 49.25], [-0.17, 7.79, 49.28], [-5.1, 5.25, 48.91], [0.2, 5.18, 48.79], [2.78, 5.61, 48.4], [0.54, 2.62, 48.4], [-4.76, 4.8, 46.09], [-0.24, 5.54, 46.09], [-2.35, 8.04, 46.09], [-2.26, 2.71, 46.09], [0.54, 2.62, 43.78], [2.78, 5.61, 43.78], [0.17, 5.23, 43.37], [-5.06, 5.23, 43.36], [-0.21, 7.84, 42.95], [-2.44, 4.86, 42.96], [-0.13, 0.43, 40.64], [0.58, 4.92, 40.64], [-2.54, 7.63, 40.64], [2.59, 7.75, 40.64], [-2.44, 4.85, 38.33], [-0.21, 7.84, 38.33], [-5.06, 5.23, 37.92], [0.17, 5.23, 37.92], [2.78, 5.61, 37.51], [0.54, 2.62, 37.51], [-4.76, 4.8, 35.19], [-0.24, 5.54, 35.19], [-2.35, 8.04, 35.19], [-2.26, 2.71, 35.19], [0.54, 2.62, 32.88], [2.78, 5.61, 32.88], [0.19, 5.2, 32.62], [-5.08, 5.24, 32.42], [-0.11, 7.77, 32.02], [-2.37, 4.86, 32.01], [-0.19, 0.54, 29.86], [0.83, 4.69, 29.2], [-2.49, 7.45, 29.88], [2.54, 7.73, 29.86], [-2.48, 4.82, 27.37], [-0.14, 7.79, 27.62], [-0.27, 5.49, 26.95]], "relaxed_positions_A": [[0.89, 4.07, 6.57], [-0.89, 6.39, 6.57], [2.61, 2.61, 7.58], [5.22, 5.23, 7.56], [3.93, 4.31, 8.46], [-3.93, 6.13, 8.46], [1.25, 3.47, 9.37], [-1.25, 6.97, 9.37], [-2.61, 5.22, 10.31], [-0.0, 2.61, 10.32], [-0.82, 9.08, 11.3], [0.82, 1.36, 11.3], [-1.79, 6.57, 12.18], [1.79, 3.87, 12.18], [0.0, 0.0, 13.16], [2.61, 2.61, 13.16], [1.35, 1.79, 14.14], [-1.35, 8.65, 14.14], [-1.35, 6.04, 15.0], [1.35, 4.4, 15.0], [0.0, 2.61, 15.98], [-2.61, 5.22, 15.98], [-3.43, 6.48, 16.95], [3.43, 3.96, 16.95], [0.82, 3.96, 17.81], [-0.82, 6.48, 17.81], [2.61, 2.61, 18.79], [0.0, 0.0, 18.79], [3.96, 4.4, 19.77], [-3.96, 6.04, 19.77], [1.24, 3.45, 20.66], [-1.22, 7.0, 20.64], [-2.58, 5.25, 21.59], [-0.01, 2.6, 21.62], [-0.91, 9.07, 22.57], [0.9, 1.38, 22.6], [-1.65, 6.53, 23.46], [1.68, 3.85, 23.58], [5.19, 5.21, 24.23], [-2.6, 7.75, 24.38], [1.55, 1.53, 25.41], [-1.42, 8.64, 25.4], [0.89, 9.29, 6.57], [-0.89, 1.17, 6.57], [2.61, 7.83, 7.58], [-0.0, 5.23, 7.56], [-1.29, 4.31, 8.46], [1.29, 6.13, 8.46], [1.25, 8.69, 9.37], [-1.25, 1.75, 9.37], [2.61, 5.22, 10.31], [-0.0, 7.83, 10.32], [-0.82, 3.86, 11.3], [0.82, 6.58, 11.3], [3.43, 6.57, 12.18], [-3.43, 3.87, 12.18], [0.0, 5.22, 13.16], [2.61, 7.83, 13.16], [1.35, 7.01, 14.14], [-1.35, 3.43, 14.14], [3.87, 6.04, 15.0], [-3.87, 4.4, 15.0], [0.0, 7.83, 15.98], [2.61, 5.22, 15.98], [1.79, 6.48, 16.95], [-1.79, 3.96, 16.95], [0.82, 9.18, 17.81], [-0.82, 1.26, 17.81], [2.61, 7.83, 18.79], [0.0, 5.22, 18.79], [-1.26, 4.4, 19.77], [1.26, 6.04, 19.77], [1.24, 8.67, 20.62], [-1.25, 1.76, 20.64], [2.58, 5.2, 21.61], [0.01, 7.84, 21.62], [-0.92, 3.79, 22.61], [0.92, 6.64, 22.6], [3.5, 6.49, 23.43], [-3.54, 3.98, 23.34], [0.07, 5.25, 24.66], [-2.6, 2.67, 24.19], [1.44, 7.2, 25.3], [-1.5, 3.51, 25.28], [-0.18, 5.4, 53.85], [-0.08, 7.69, 53.66], [-2.36, 4.79, 53.78], [-0.25, 0.51, 51.45], [0.76, 4.71, 51.65], [-2.47, 7.39, 51.5], [2.49, 7.76, 51.4], [-2.44, 4.86, 49.19], [-0.2, 7.78, 49.22], [-5.13, 5.25, 48.86], [0.17, 5.17, 48.73], [2.74, 5.6, 48.35], [0.51, 2.61, 48.35], [-4.79, 4.8, 46.03], [-0.28, 5.53, 46.03], [-2.38, 8.03, 46.03], [-2.29, 2.7, 46.03], [0.5, 2.61, 43.72], [2.74, 5.6, 43.72], [0.14, 5.22, 43.31], [-5.09, 5.22, 43.31], [-0.24, 7.83, 42.9], [-2.47, 4.85, 42.9], [-0.17, 0.42, 40.58], [0.55, 4.91, 40.58], [-2.57, 7.62, 40.59], [2.56, 7.74, 40.59], [-2.47, 4.85, 38.27], [-0.24, 7.83, 38.28], [-5.09, 5.22, 37.86], [0.14, 5.22, 37.86], [2.74, 5.6, 37.45], [0.51, 2.61, 37.45], [-4.79, 4.8, 35.14], [-0.28, 5.53, 35.14], [-2.38, 8.03, 35.14], [-2.29, 2.7, 35.14], [0.5, 2.61, 32.83], [2.74, 5.6, 32.82], [0.18, 5.18, 32.44], [-5.12, 5.25, 32.33], [-0.12, 7.79, 31.99], [-2.41, 4.92, 32.0], [-0.27, 0.48, 29.79], [0.7, 4.69, 29.34], [-2.47, 7.5, 29.76], [2.56, 7.8, 29.81], [-2.5, 4.98, 27.43], [-0.03, 7.8, 27.56], [-0.25, 5.5, 26.9]], "largest_force_eV_per_A": 0.028}, "notes_on_the_results": {"warnings": ["Alone, the slab of Ba₃GeO has states deep in its gap, as a face that isn't fully reconstructed does. Its bare levels, the dipole and the work may therefore be far from a real surface's, and so may the line-up where the crystals hardly bond.", "In r²SCAN's narrower gaps the two crystals' bands overlap, so charge that passes between them may make the offsets too small."]}, "run_times": ["structure search with the learned potential PET-MAD and D3 (134 atoms): 370 s on 16 vCPUs (AMD EPYC).", "r²SCAN+rVV10 potentials and edges of a bulk crystal in our DFT code, 2 runs (12 to 20 atoms): 8 to 20 s each on 16 vCPUs (Intel Xeon).", "HSE06 band edges of a bulk crystal in our DFT code (12 atoms): 14 s on 16 vCPUs (AMD EPYC).", "HSE06 band edges of a bulk crystal in our DFT code (20 atoms): 7 s on 60 vCPUs (AMD EPYC).", "r²SCAN+rVV10 relaxation of a slab in our DFT code, 3 runs (50 to 134 atoms): 67 to 409 s each on 16 vCPUs (AMD EPYC, Intel Xeon).", "r²SCAN+rVV10 single point of a slab in our DFT code, 2 runs (84 to 134 atoms): 81 to 326 s each on 16 vCPUs (AMD EPYC, Intel Xeon).", "r²SCAN+rVV10 single point of a slab in our DFT code (50 atoms): 207 s on 16 vCPUs (AMD EPYC)."]}